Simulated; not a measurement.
{"series": "Adsorption of water and the alcohols, ROH, on a free monolayer of MoS₂, with one top S in 16 missing", "what_changes": "the group R", "about": "These values are gathered from the members' own records, and the series may have further members that aren't given here. A pair of members is compared in the methods that have both. The methods disagree on it if two put it in opposite orders, each by more than any stated margin, and it's otherwise too close to tell if one is within that margin. Signs are counted likewise. A percentage is null where the mean size is within the margin. Agreement between methods doesn't show that they're right.", "quantities": [{"quantity": "adsorption energy, in eV", "methods_and_checks": ["Plane-wave PAW DFT, with one adsorbate in a periodic slab's cell. A learned potential proposed the poses, r²SCAN+rVV10 relaxed the best, and the other functionals took its lowest structure, which they relaxed again on metals and left as it was elsewhere, so another form may be lower in them. Each value is for the lowest structure found in which the adsorbate stays whole, counted from the clean slab and the free adsorbate, and is negative for binding. A member that reacted in every start, or in effect in its lowest structure, is missing. Reactions weren't searched for and no barrier was calculated, so a member with no remark on a lower product may be only metastable too. Members can also differ in their cell, as each one's coverage shows, and unlike surfaces in their slab's thickness and in how fully they're ended."], "members": [{"member": "H2O", "note": "0.7 per nm²; no bond to the surface; its class is unchecked against measurements", "r²SCAN+rVV10": -0.22, "rev-vdW-DF2": -0.18, "RPBE-D3": -0.18, "HSE06-D3": -0.21, "ωB97M-V": -0.22}, {"member": "MeOH", "note": "0.7 per nm²; no bond to the surface; its class is unchecked against measurements", "r²SCAN+rVV10": -0.32, "rev-vdW-DF2": -0.28, "RPBE-D3": -0.29, "HSE06-D3": -0.33, "ωB97M-V": -0.33}, {"member": "EtOH", "note": "0.7 per nm²; no bond to the surface; its class is unchecked against measurements", "r²SCAN+rVV10": -0.36, "rev-vdW-DF2": -0.32, "RPBE-D3": -0.35, "HSE06-D3": -0.41, "ωB97M-V": -0.4}, {"member": "iPrOH", "note": "0.7 per nm²; no bond to the surface; its class is unchecked against measurements", "r²SCAN+rVV10": -0.42, "rev-vdW-DF2": -0.38, "RPBE-D3": -0.42, "HSE06-D3": -0.49, "ωB97M-V": -0.47}], "agreement": {"margin": 0.05, "all methods": {"on_each_member's_sign": {"agree": 4, "disagree": 0}, "on_each_pair's_order": {"agree": 5, "disagree": 0, "too_close_to_tell": 1}}, "rev-vdW-DF2 against r²SCAN+rVV10": {"on_each_member's_sign": {"agree": 4, "disagree": 0}, "on_each_pair's_order": {"agree": 5, "disagree": 0, "too_close_to_tell": 1}, "mean_difference": 0.04, "mean_absolute_difference_as_percent_of_the_mean_size": 12.1, "mean_absolute_difference_in_changes_between_members_as_percent_of_their_mean_size": 0.0}, "RPBE-D3 against r²SCAN+rVV10": {"on_each_member's_sign": {"agree": 4, "disagree": 0}, "on_each_pair's_order": {"agree": 5, "disagree": 0, "too_close_to_tell": 1}, "mean_difference": 0.02, "mean_absolute_difference_as_percent_of_the_mean_size": 6.1, "mean_absolute_difference_in_changes_between_members_as_percent_of_their_mean_size": 21.9}, "HSE06-D3 against r²SCAN+rVV10": {"on_each_member's_sign": {"agree": 4, "disagree": 0}, "on_each_pair's_order": {"agree": 5, "disagree": 0, "too_close_to_tell": 1}, "mean_difference": -0.03, "mean_absolute_difference_as_percent_of_the_mean_size": 10.6, "mean_absolute_difference_in_changes_between_members_as_percent_of_their_mean_size": 43.8}, "ωB97M-V against r²SCAN+rVV10": {"on_each_member's_sign": {"agree": 4, "disagree": 0}, "on_each_pair's_order": {"agree": 5, "disagree": 0, "too_close_to_tell": 1}, "mean_difference": -0.025, "mean_absolute_difference_as_percent_of_the_mean_size": 7.6, "mean_absolute_difference_in_changes_between_members_as_percent_of_their_mean_size": 28.1}}}]}